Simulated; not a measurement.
{"formula": "Ba2VO2F5", "space_group": "P-1", "property": "band gap", "method": {"name": "HSE06, without phonons or spin–orbit coupling, but for the values that name the coupling", "program": "dft"}, "notes": ["Coordinates of k are in the reciprocal axes of the conventional cell."], "values": {"band_gap_eV": 5.11, "gap_type": "direct", "valence_top_at": "Γ", "conduction_bottom_at": "Γ", "least_direct_gap_eV": 5.11, "band_gap_with_spin_orbit_eV": 5.11}, "structure": {"cell": {"a": 5.795, "b": 7.632, "c": 8.71, "alpha": 102.15, "beta": 108.24, "gamma": 110.48}, "sites": [["Ba", "2i", 0.0319, 0.2392, 0.3918], ["Ba", "2i", 0.2757, 0.7771, 0.2295], ["V", "2i", 0.3956, 0.3067, 0.0931], ["O", "2i", 0.0908, 0.2559, 0.0853], ["O", "2i", 0.4941, 0.1649, 0.1848], ["F", "2i", 0.175, 0.6044, 0.4291], ["F", "2i", 0.2562, 0.0159, 0.4925], ["F", "2i", 0.2674, 0.1506, 0.8584], ["F", "2i", 0.2933, 0.5371, 0.9526], ["F", "2i", 0.4393, 0.4556, 0.7142]], "relaxed_in": "r²SCAN", "starting_structure": "a guess, made by putting other elements into another crystal's structure, and relaxing or resizing it with learned potentials"}, "ground_state": {"method": "r²SCAN", "program": "dft", "energy_above_hull_meV_per_atom": 0, "band_gap_eV": 3.71, "magnetic_order": "none"}, "notes_on_the_results": {"notes": ["The conduction bands are as low at the zone-boundary point k = (0, 0, 0.5), to within 0.01 eV.", "Spin–orbit coupling doesn't change the gap in r²SCAN on this structure, and so is taken not to change HSE06's."], "on_the_method": {"known_error": "In our tests on 35 oxides of early transition metals to which it gave over 4 eV, HSE06's gap was always wider than the measured one, mostly an edge of absorption, by 1.0 eV on average."}}, "run_times": {"this_property": ["HSE06 single point with band energies (20 atoms, 24 k-points, bands at 6 k-points): 31 s on 16 vCPUs (AMD EPYC).", "r²SCAN+SOC single point with band energies (20 atoms, 36 k-points, with a search for the band edges over many further k-points): 28 s on 16 vCPUs (AMD EPYC).", "Together these used 16 vCPU-minutes.", "Of these, the runs added for a study of the band edges with spin–orbit coupling (methods run: r²SCAN+SOC) used 7.5 vCPU-minutes.", "A calculation may also rest on runs that weren't added for it."]}}